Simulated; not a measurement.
{"property": "wetting of a surface by a metal: the energies of its first pseudomorphic layers", "metal": "W", "substrate": "Ta(110)", "series": ["Whole layers on Ta(110), by the metal", "Whole layers of W, by the substrate"], "slab": "The slab was cut from the bulk crystal, and its lowest 2 atoms are held. Its cell has 8 atoms.", "method": "Plane-wave PAW DFT, with a dipole correction, a 17×15 k-mesh and 0.15 eV of Gaussian smearing, from which the energies are extrapolated to none. r²SCAN+rVV10 (cutoff 450 eV) chose the structures. PBEsol (420 eV), rev-vdW-DF2 (420 eV) and RPBE (420 eV) relaxed those again wherever they give a value, with no wider search. Each of these has its own lattice constant. In the DFT code each final energy had a search for lower electronic states with collinear spins, which doesn't try every magnetic order. There is no spin–orbit, zero-point or thermal term, and no vibrations were calculated. The free atom is in each method's lowest state, which needn't be the real atom's.", "search": "Each layer has one atom in the face's smallest cell. It was relaxed from each deep hollow of the best stack so far. Each method then relaxed the best again from a shifted start with no symmetry, while the other places may be saddles. The buried layer began as the first, with its atom and the substrate's top one swapped. The face's smallest cell allows nothing with a longer period, such as a slightly denser or looser layer, a dislocation, a ripple, or an alloy or antiferromagnetic order within a layer, any of which could lie lower. The clean face is unreconstructed too, which favours wetting where the real one reconstructs.", "definitions": "A layer's energy is the best stack's with it less the best without it, for each atom, over the unstrained bulk metal. If the first is negative, a whole layer is lower than large islands on this bare surface, so the metal wets it in equilibrium. If it's positive, this pseudomorphic layer alone doesn't wet.", "known_errors": "This method missed our own mark against measurements. In r²SCAN+rVV10 the first layer's sign gave the observed growth in 29 of 35 pairs, and wrongly said 'wets' in 1 and 'does not wet' in 5, while guessing that metals alone are wetted gets 29. Most of the latter misses are cobalt's. Real growth needn't be in equilibrium, and no nitride or carbide was among those pairs. On twelve of their own faces, metals' layers, which should be zero, were within 0.04 eV of it (about 1% of their cohesive energies). The smallest cell can hold a layer that isn't stable. Growing a stack layer by layer can miss a lower one. ", "layers'_energies_over_the_bulk_metal_eV": {"layer 1": {"r²SCAN+rVV10": 0.4, "PBEsol": 0.37, "rev-vdW-DF2": 0.35, "RPBE": 0.34}, "layer 2": {"r²SCAN+rVV10": 0.08, "PBEsol": 0.07, "rev-vdW-DF2": 0.07, "RPBE": 0.08}, "layer 3": {"r²SCAN+rVV10": 0.1, "PBEsol": 0.08, "rev-vdW-DF2": 0.08, "RPBE": 0.1}}, "agreement_on_the_sign": {"layer 1": "all 4 methods agree", "layer 2": "all 4 methods agree", "layer 3": "all 4 methods agree"}, "first_layer's_change_of_the_surface_energy_J_per_m2": {"r²SCAN+rVV10": 0.84, "PBEsol": 0.78, "rev-vdW-DF2": 0.73, "RPBE": 0.7}, "first_layer's_binding_against_free_atoms_eV": {"r²SCAN+rVV10": 7.95, "PBEsol": 8.77, "rev-vdW-DF2": 8.38, "RPBE": 7.31}, "first_layer_buried_under_the_substrate's_top_layer_over_lying_on_it_eV": {"r²SCAN+rVV10": -0.43, "PBEsol": -0.4, "rev-vdW-DF2": -0.38, "RPBE": -0.36}, "free_atom's_unpaired_electrons": {"r²SCAN+rVV10": 6.0, "PBEsol": 6.0, "rev-vdW-DF2": 6.0, "RPBE": 6.0}, "bulk_metal_cohesive_energy_eV": {"r²SCAN+rVV10": 8.35, "PBEsol": 9.14, "rev-vdW-DF2": 8.73, "RPBE": 7.65}, "in_r²SCAN+rVV10": {"surface_cell_ang": [[2.853, 0.0], [1.902, 2.69]], "bulk_metal": "bcc, with a = 3.162 Å", "principal_strains_of_the_layers_percent": {"against its own bcc (110)": [4.2, 4.2]}, "clean_slab": {"work_function_eV": 4.94}, "with 1 layer": {"neighbours_beneath_from_the_first_layer_up": ["2 Ta at 2.67 Å, and straight above Ta at a depth of 4.46 Å"], "bader_charges_from_the_first_layer_up_e": [-0.35], "Hirshfeld_moments_from_the_first_layer_up_muB": [0.0], "top_layer's_d_band_centre_within_-10_to_8_eV_of_the_Fermi_level_eV": 0.44, "work_function_eV": 4.84, "atoms_ang": ["Ta 0.000 0.000 2.000", "Ta 0.951 1.345 4.329", "Ta 0.000 0.000 6.641", "Ta 0.951 1.345 8.974", "Ta 0.000 0.001 11.305", "Ta 0.951 1.346 13.641", "Ta 0.000 0.001 15.958", "Ta 0.951 1.346 18.311", "W 1.902 2.691 20.417"]}, "with 2 layers": {"neighbours_beneath_from_the_first_layer_up": ["2 Ta at 2.79 Å and 2 Ta at 3.24 Å, and straight above Ta at a depth of 4.56 Å", "2 W at 2.62 Å, and straight above Ta at a depth of 4.28 Å"], "bader_charges_from_the_first_layer_up_e": [-0.18, -0.08], "Hirshfeld_moments_from_the_first_layer_up_muB": [0.0, 0.0], "top_layer's_d_band_centre_within_-10_to_8_eV_of_the_Fermi_level_eV": 0.23, "work_function_eV": 4.78, "atoms_ang": ["Ta 0.000 0.000 2.000", "Ta 0.951 1.345 4.329", "Ta 0.000 0.000 6.642", "Ta 0.951 1.345 8.978", "Ta 0.000 0.000 11.301", "Ta 0.951 1.345 13.638", "Ta -0.001 0.000 15.972", "Ta 0.950 1.345 18.285", "W 1.901 2.690 20.533", "W 2.852 4.035 22.566"]}, "with 3 layers": {"neighbours_beneath_from_the_first_layer_up": ["2 Ta at 2.76 Å and 2 Ta at 3.22 Å, and straight above Ta at a depth of 4.55 Å", "1 W at 2.71 Å, 1 W at 2.72 Å and 2 W at 3.18 Å, and straight above Ta at a depth of 4.38 Å", "2 W at 2.64 Å, and straight above W at a depth of 4.22 Å"], "bader_charges_from_the_first_layer_up_e": [-0.25, 0.06, -0.07], "Hirshfeld_moments_from_the_first_layer_up_muB": [0.0, 0.0, 0.0], "top_layer's_d_band_centre_within_-10_to_8_eV_of_the_Fermi_level_eV": 0.14, "work_function_eV": 4.75, "atoms_ang": ["Ta 0.000 0.000 2.000", "Ta 0.951 1.345 4.329", "Ta 0.001 0.000 6.643", "Ta 0.953 1.345 8.974", "Ta 0.003 0.001 11.306", "Ta 0.954 1.346 13.636", "Ta 0.003 0.002 15.969", "Ta 0.954 1.348 18.301", "W 1.905 2.694 20.518", "W 2.856 4.039 22.676", "W 3.806 5.384 24.739"]}, "with the buried layer": {"top_atoms_ang": ["Ta 0.955 1.341 13.641", "Ta 0.004 -0.004 15.961", "W 0.956 1.341 18.178", "Ta 1.906 2.685 20.316"]}}, "run_times": ["r²SCAN+rVV10 relaxation of a bulk metal in the DFT code, 2 runs (1 atoms): 9 to 12 s each on 8 vCPUs (AMD EPYC).", "r²SCAN+rVV10 relaxation of a clean slab (8 atoms): 150 s on 16 vCPUs (AMD EPYC).", "r²SCAN+rVV10 relaxation of whole layers, with the search for lower states, in the DFT code, 8 runs (9 to 11 atoms): 278 to 475 s each on 8 vCPUs (AMD EPYC).", "r²SCAN+rVV10 relaxation of whole layers from a shifted start, with no symmetry, in the DFT code, 4 runs (9 to 11 atoms): 49 to 64 s each on 8 vCPUs (AMD EPYC).", "PBEsol relaxation of a bulk metal in the DFT code, 2 runs (1 atoms): 8 s each on 8 vCPUs (AMD EPYC).", "PBEsol relaxation of a clean slab (8 atoms): 16 s on 16 vCPUs (AMD EPYC).", "PBEsol relaxation of whole layers, with the search for lower states, in the DFT code, 4 runs (9 to 11 atoms): 96 to 125 s each on 8 vCPUs (AMD EPYC).", "PBEsol relaxation of whole layers from a shifted start, with no symmetry, in the DFT code, 4 runs (9 to 11 atoms): 45 to 103 s each on 8 vCPUs (AMD EPYC).", "rev-vdW-DF2 relaxation of a bulk metal in the DFT code, 2 runs (1 atoms): 11 to 12 s each on 8 vCPUs (AMD EPYC).", "rev-vdW-DF2 relaxation of a clean slab (8 atoms): 24 s on 16 vCPUs (AMD EPYC).", "rev-vdW-DF2 relaxation of whole layers, with the search for lower states, in the DFT code, 4 runs (9 to 11 atoms): 119 to 140 s each on 8 vCPUs (AMD EPYC).", "rev-vdW-DF2 relaxation of whole layers from a shifted start, with no symmetry, in the DFT code, 4 runs (9 to 11 atoms): 40 to 80 s each on 8 vCPUs (AMD EPYC).", "RPBE relaxation of a bulk metal in the DFT code, 2 runs (1 atoms): 7 to 9 s each on 8 vCPUs (AMD EPYC).", "RPBE relaxation of a clean slab (8 atoms): 25 s on 16 vCPUs (AMD EPYC).", "RPBE relaxation of whole layers, with the search for lower states, in the DFT code, 4 runs (9 to 11 atoms): 110 to 185 s each on 8 vCPUs (AMD EPYC).", "RPBE relaxation of whole layers from a shifted start, with no symmetry, in the DFT code, 4 runs (9 to 11 atoms): 42 to 55 s each on 8 vCPUs (AMD EPYC).", "r²SCAN+rVV10 single point of a clean slab, with the search for lower states, in the DFT code (8 atoms): 138 s on 16 vCPUs (AMD EPYC).", "r²SCAN+rVV10 states of a free atom in the DFT code (1 atoms): 31 s on 8 vCPUs (AMD EPYC).", "PBEsol single point of a clean slab, with the search for lower states, in the DFT code (8 atoms): 59 s on 16 vCPUs (AMD EPYC).", "PBEsol states of a free atom in the DFT code (1 atoms): 13 s on 8 vCPUs (AMD EPYC).", "rev-vdW-DF2 single point of a clean slab, with the search for lower states, in the DFT code (8 atoms): 64 s on 16 vCPUs (AMD EPYC).", "rev-vdW-DF2 states of a free atom in the DFT code (1 atoms): 30 s on 8 vCPUs (AMD EPYC).", "RPBE single point of a clean slab, with the search for lower states, in the DFT code (8 atoms): 56 s on 16 vCPUs (AMD EPYC).", "RPBE states of a free atom in the DFT code (1 atoms): 13 s on 8 vCPUs (AMD EPYC)."]}